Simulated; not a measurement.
{"formula": "La3Ni4Al7", "space_group": "C2/m", "property": "orbital make-up of the electronic states", "method": {"name": "r²SCAN, with Löwdin's projections of the states", "program": "our DFT code", "known_error": "In our tests on 61 crystals, our DFT code and VASP agreed within 0.05 eV on a centre and 1 point on a share nine times in ten, but another choice of orbitals often changes a share by 10 to 60% of itself, and typically moves a centre by 0.1 eV, or by 0.3 for an early metal's d and 0.7 for a metal's p."}, "notes": ["Our DFT code projects the states on free atoms' orbitals, made orthogonal by Löwdin's method, and our own script averages over energy, so counts and shares are approximate.", "A shell's centre is the mean energy of the middle 80% of its filled states, over all its element's atoms, and its marks are the means around their 10% and 90% points. Its count includes its share of the bonds, so a formally empty shell has one too.", "Energies are from the Fermi level, and states are counted down to −12 eV, or −17 for La 5d and Al 3p. A shell may have gaps between its marks, so its centre is a mean and needn't be a level. Weight in a distant band can pull a mark far out, and the centre too.", "Densities of states are of both spins, and are converged to about 5%, except beside narrow peaks and in dips. Those at the Fermi level are averaged over about 0.1 eV, so beside a steep edge they take in its tail.", "The rest of the states lies in shells that aren't named, such as most elements' outer s, or in no orbital, as between the atoms. Most metals' empty p shells aren't projected on, so their neighbours' counts and shares take in part of that weight.", "The d shell of La is wide enough to take in part of the neighbours' states, so its weight in the filled states and at the Fermi level can be too high.", "The f shell of La is empty in the free atom, so its count is mixed in from other states, and its weight in the filled states and at the Fermi level depends much on the projection."], "values": {"filled_shells": {"La 5d": {"electrons_per_atom": 2.5, "centre_eV": -2.45, "lower_mark_eV": -5.9, "upper_mark_eV": -0.4}, "La 4f": {"electrons_per_atom": 0.2, "centre_eV": -1.61, "lower_mark_eV": -3.8, "upper_mark_eV": -0.3}, "Ni 3d": {"electrons_per_atom": 8.9, "centre_eV": -1.94, "lower_mark_eV": -2.8, "upper_mark_eV": -1.1}, "Al 3p": {"electrons_per_atom": 2.2, "centre_eV": -3.0, "lower_mark_eV": -7.9, "upper_mark_eV": -0.5}}, "states_at_the_fermi_level_per_eV_per_atom": 0.49, "mean_states_per_eV_per_atom_in_ranges_from_the_fermi_level": {"−1.5 to 0 eV": 0.72, "−0.3 to 0 eV": 0.53, "0 to 0.3 eV": 0.53, "0 to 1.5 eV": 0.5}, "shares_at_the_fermi_level_percent": {"Al 3p": 36, "La 5d": 28, "Ni 3d": 21, "La 4f": 3, "the rest": 11}, "states_at_the_fermi_level_per_eV_per_atom_of_its_element": {"La 5d": 0.63, "La 4f": 0.068, "Ni 3d": 0.37, "Al 3p": 0.36}}, "structure": {"cell": {"a": 15.413, "b": 4.197, "c": 9.608, "beta": 124.59}, "sites": [["La", "2a", 0, 0, 0], ["La", "4i", 0.3043, 0, 0.3016], ["Ni", "4i", 0.1136, 0, 0.8374], ["Ni", "4i", 0.3373, 0, 0.7095], ["Al", "2c", 0, 0, 0.5], ["Al", "4i", 0.1527, 0, 0.4205], ["Al", "4i", 0.3177, 0, 0.9855], ["Al", "4i", 0.4944, 0, 0.7098]], "relaxed_in": "r²SCAN", "starting_structure": "a guess, made by putting other elements into a known structure and scaling its cell"}, "ground_state": {"method": "r²SCAN", "program": "our DFT code", "energy_above_hull_meV_per_atom": 117, "magnetic_order": "none"}, "notes_on_the_results": {"notes": ["Within 1.5 eV of the Fermi level the density of states, per eV and atom and averaged over about 0.1 eV, is highest (1.24) at the lower end of that range. Within 1.5 eV of the Fermi level it is lowest (0.35) at +1.20 eV."]}, "run_times": {"this_property": ["Our DFT code, r²SCAN single point with density of states (14 atoms, 9×9×9 k-mesh, 17×17×17 k-mesh for the density of states): 3.5 min on 16 vCPUs (AMD EPYC)."]}}